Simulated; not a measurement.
{"material": "I4₁md NbAs(001) on P4/nmm BaHCl(001)", "family": "metals on semiconductors and insulators", "design": {"substrate": "BaHCl", "film": "NbAs", "fit": 1}, "method": "One abrupt interface between two stoichiometric slabs in vacuum, at 0 K, with the film strained to the substrate. The bulk runs that line the slabs up are on that build too, but HSE06's edges are from an earlier one, and keep the places that they have there against the middle of r²SCAN+rVV10's gap. Indices are on the axes of each space group's standard setting. Each crystal was relaxed beforehand in r²SCAN+rVV10 in VASP. The learned potential PET-MAD ranked its faces and endings, and with D3 chose the arrangement, and but for magnetic metals and some other magnets set the film's thinning and inner displacements and each slab's far face, which DFT holds as they are. On earlier builds of our DFT code (PAW, 480 eV, dipole correction), r²SCAN+rVV10 first relaxed up to 6 Å on each side of the interface, and the same atoms of each slab alone, for up to three pairs of endings. The reported pair is the one that then had the highest work of separation less the cost of its two cuts, which is the potential's less what the bare slabs gain in DFT. The (001) of NbAs is cut with its metal outermost. Wherever its bare slab's outer plane isn't yet wholly of As, the method starts that slab again with its outer bilayer slid and turned over, so that each Nb lies over an atom of As in the next bilayer, and each As over one of Nb. The film is then joined to the substrate again. PET-MAD, with D3, tries 48 placings of the two relaxed slabs as rigid bodies, and r²SCAN+rVV10 relaxes the best. That cell ends 1.24 J/m² below the first, so it's reported, and its positions from the learned potential are that placing's. In the reported joined cell, NbAs's outer plane is wholly of As. The other bare slab is the search's own, and may not be its lowest. Band edges are those of the unstrained bulk crystals in HSE06, plus any spin–orbit shift, lined up by the atoms' potentials in each slab's middle, and followed to the interface along any field there. The spin–orbit shifts of BaHCl are from r²SCAN in VASP.", "check_against_measurements": {"summary": "The barriers were compared with published measurements on 249 pairs, whatever face was measured and with a pair's two barriers related by its measured gap, and were 0.45 eV off for electrons and 0.53 for holes (root mean square), with the largest misses on wide gaps. Their differences between two substrates under one metal beat predicting none, though for electrons only narrowly without the gaps of over 5 eV, but those between two metals on one substrate didn't: they were 0.44 eV off against 0.38, though 70% of those measured at 0.2 eV or more had the right sign. The works were compared with those of 62 pairs, mostly from liquid drops on ceramics or glass and then raised by 28% (the median by which the solid metals' calculated surface energies exceed their liquids' measured surface tensions), and were 0.76 J/m² too high on average, most of all on nitrides, SiC and diamond, and their differences were worse than predicting none (1.04 against 0.54 J/m²). The dipole is unchecked. Where two metals' barriers were calculated to differ by 0.65 eV or more, the measured difference was typically a third of that, so a ranking of metals is the calculation's, and may not hold in real contacts. The 25 electron barriers that were calculated at 0.6 eV or less, with 1.5 eV or more for holes, were 0.5 eV too low on average. About a fifth of the library was added after this comparison: most of its magnets, ordered alloys and semimetals, every crystal of over 24 atoms, and those with Pr, Nd or a noble gas. Eleven electron barriers with those metals, seven of them Cr's, were then 0.77 eV off, or 0.43 without Cr on BN, which was 2.2 eV too low. Three more were stopped unfinished.", "properties": {"electron barrier": {"bar": "missed, with an error in a change of substrate of 0.63 eV, against a bar of 0.40 and 1.31 for predicting no change", "least_change_taken_as_resolved": "0.65 eV"}, "hole barrier": {"bar": "missed, with an error in a change of substrate of 0.80 eV, against a bar of 0.40 and 1.71 for predicting no change", "least_change_taken_as_resolved": "0.8 eV"}}, "failed": {"a barrier's change between two metals on one substrate": "an error of 0.44 eV, against a bar of 0.40 and 0.38 for predicting no change", "work of separation": "an error in a change of 1.04 J/m², against a bar of 0.45 and 0.54 for predicting no change"}}, "known_limit": "Against measurements of liquid metals on crystals with a gap, this method's works of separation did worse than predicting no change. They are those of ideal, clean faces, and can be many times the measured ones, above all on diamond, SiC and nitrides.", "warnings": ["Nothing tests how far the two crystals would react in time, or whether this interface could be grown. Other faces, endings or oxygen contents can give very different values."], "caution": "Some of these results are doubtful; see the notes after them.", "substrate": {"formula": "BaHCl", "space_group": "P4/nmm", "lattice_lengths_A": [4.369, 4.369, 7.188], "face": "(001)", "cells_in_the_ending": 1, "outer_planes_before_relaxing": "Cl, Ba at 1.0 Å, H₂ at 2.5 Å", "on_the_relaxed_bare_face": "each element's outermost atom lies at a depth of 0.0 Å for Cl, 1.0 Å for Ba and 2.5 Å for H", "hse06_gap_eV": 4.43, "r2scan_rvv10_gap_without_spin_orbit_coupling_eV": 3.65, "spin_orbit_coupling_included": true, "bare_ionisation_energy_eV": 6.42, "bare_electron_affinity_eV": 1.99}, "film": {"formula": "NbAs", "space_group": "I4_1md", "lattice_lengths_A": [3.454, 3.454, 11.718], "face": "(001)", "cells_in_the_ending": 1, "outer_planes_before_relaxing": "Nb, As at 1.0 Å, Nb at 2.9 Å", "on_the_relaxed_bare_face": "each element's outermost atom lies at a depth of 0.0 Å for As and 1.0 Å for Nb", "note": "The lattice lengths are the unstrained crystal's, and the bare levels the strained film's.", "bare_work_function_eV": 4.46}, "fit": "8 cells of NbAs(001) on 5 of BaHCl(001), with [110] along [120], in 95.4 Å² and 154 atoms; the film is strained by +0.0% and +0.0% in the plane and +0.1% along its normal", "values": {"electron_barrier_eV": 2.52, "hole_barrier_eV": 1.91, "work_of_separation_J_per_m2": 0.28, "shortest_distance_across_A": 3.29, "interface_dipole_eV": -0.04}, "standard_errors": {}, "definitions": {"electron_barrier_eV": "The substrate's conduction edge less the Fermi level.", "hole_barrier_eV": "The Fermi level less the substrate's valence edge.", "work_of_separation_J_per_m2": "The energy to part the interface into two relaxed slabs, with the film still strained.", "shortest_distance_across_A": "The shortest distance between an atom of the substrate and one of the film.", "interface_dipole_eV": "How far joining raises the film's levels against the substrate's, from where a common vacuum level puts them."}, "search": ["the learned potential PET-MAD, with D3's dispersion, relaxed 32 placings, and has a work of separation of 1.04 J/m² for the first joined cell, against its own bare slabs", "BaHCl ends, before relaxing and in one cell of its face, in Cl, Ba at 1.0 Å, H₂ at 2.5 Å", "NbAs ends, before relaxing and in one cell of its face, in Nb, As at 1.0 Å, Nb at 2.9 Å"], "other_endings": [], "bonding": "shortest distance across 3.29 Å (As–Cl, the film's atom first); contacts within 1.17 times their covalent radii and 0.7 Å of both atoms' shortest: none", "structure": {"cell_A": [[4.369, 8.738, 0.0], [-8.738, 4.369, 0.0], [0.0, 0.0, 46.08]], "symbols": "Cl Ba H H Ba Cl Cl Ba H H Ba Cl Cl Ba H H Ba Cl Cl Ba H H Ba Cl Cl Ba H H Ba Cl Cl Ba H H Ba Cl Cl Ba H H Ba Cl Cl Ba H H Ba Cl Cl Ba H H Ba Cl Cl Ba H H Ba Cl Cl Ba H H Ba Cl Cl Ba H H Ba Cl Cl Ba H H Ba Cl Cl Ba H H Ba Cl Cl Ba H H Ba Cl As Nb As Nb As Nb As Nb As Nb As Nb As Nb As Nb As Nb As Nb As Nb As Nb As Nb As Nb As Nb As Nb As Nb As Nb As Nb As Nb As Nb As Nb As Nb As Nb As Nb As Nb As Nb As Nb As Nb As Nb As Nb As Nb", "substrate_atoms": 90, "positions_from_the_learned_potential_A": [[-2.18, 4.37, 6.99], [-4.37, 6.55, 8.03], [-4.37, 4.37, 9.52], [-2.19, 6.55, 9.52], [-2.19, 4.37, 11.01], [-4.37, 6.55, 12.0], [-2.18, 4.37, 14.21], [-4.37, 6.55, 15.2], [-4.37, 4.37, 16.7], [-2.18, 6.55, 16.7], [-2.18, 4.37, 18.2], [-4.37, 6.55, 19.19], [-2.18, 4.37, 21.39], [-4.37, 6.56, 22.39], [-4.37, 4.37, 23.87], [-2.19, 6.55, 23.88], [-2.18, 4.37, 25.37], [-4.36, 6.55, 26.39], [-2.18, 8.74, 6.99], [-4.37, 10.92, 8.03], [-4.37, 8.73, 9.52], [-2.19, 10.92, 9.52], [-2.19, 8.74, 11.01], [-4.37, 10.92, 12.0], [-2.18, 8.74, 14.21], [-4.37, 10.92, 15.2], [-4.37, 8.74, 16.7], [-2.18, 10.92, 16.7], [-2.18, 8.74, 18.2], [-4.37, 10.92, 19.19], [-2.18, 8.74, 21.39], [-4.37, 10.92, 22.39], [-4.37, 8.74, 23.87], [-2.18, 10.92, 23.88], [-2.18, 8.74, 25.37], [-4.36, 10.92, 26.39], [-6.55, 4.37, 6.99], [0.0, 2.18, 8.03], [-4.37, 13.1, 9.52], [-6.56, 6.55, 9.52], [-6.56, 4.37, 11.01], [0.0, 2.18, 12.0], [-6.55, 4.37, 14.21], [0.0, 2.18, 15.2], [0.0, 0.0, 16.7], [-6.55, 6.55, 16.7], [-6.55, 4.37, 18.2], [0.0, 2.18, 19.19], [-6.55, 4.37, 21.39], [-0.0, 2.18, 22.39], [-4.37, 13.1, 23.88], [-6.56, 6.55, 23.87], [-6.55, 4.37, 25.37], [0.0, 2.18, 26.39], [2.19, 4.37, 6.99], [0.0, 6.55, 8.03], [-0.0, 4.37, 9.52], [2.18, 6.55, 9.52], [2.18, 4.37, 11.01], [-0.0, 6.55, 12.0], [2.18, 4.37, 14.21], [-0.0, 6.55, 15.2], [0.0, 4.37, 16.7], [2.18, 6.55, 16.7], [2.18, 4.37, 18.2], [-0.0, 6.55, 19.19], [2.18, 4.37, 21.39], [0.0, 6.56, 22.39], [-0.0, 4.37, 23.88], [2.18, 6.55, 23.88], [-6.55, 8.74, 25.37], [0.01, 6.55, 26.4], [2.19, 8.74, 6.99], [-4.37, 2.18, 8.03], [-0.0, 8.73, 9.52], [-2.19, 2.18, 9.52], [2.18, 8.74, 11.01], [0.0, 10.92, 12.0], [2.18, 8.74, 14.21], [0.0, 10.92, 15.2], [-0.0, 8.74, 16.7], [-2.18, 2.18, 16.7], [2.18, 8.74, 18.2], [0.0, 10.92, 19.19], [2.18, 8.74, 21.39], [-4.37, 2.19, 22.39], [-0.0, 8.73, 23.87], [-2.19, 2.18, 23.88], [2.19, 8.74, 25.37], [-4.36, 2.19, 26.4], [-2.82, 11.76, 39.09], [-0.64, 10.66, 38.16], [-2.27, 10.12, 36.16], [-5.55, 3.56, 35.19], [-0.64, 10.66, 33.26], [-2.82, 11.76, 32.31], [-2.82, 11.76, 29.51], [1.55, 4.11, 30.52], [-5.01, 7.39, 39.09], [-2.82, 6.29, 38.16], [-4.46, 5.75, 36.16], [-3.37, 7.93, 35.19], [-2.82, 6.29, 33.26], [-5.0, 7.39, 32.31], [-3.91, 4.11, 29.51], [-0.64, 10.66, 30.52], [0.46, 1.92, 39.09], [-6.1, 5.2, 38.16], [-7.74, 4.66, 36.16], [-6.64, 6.84, 35.19], [-6.1, 5.2, 33.26], [0.46, 1.93, 32.31], [-5.01, 7.39, 29.51], [-6.1, 5.2, 30.52], [1.55, 9.57, 39.09], [3.73, 8.48, 38.16], [2.09, 7.93, 36.16], [-1.18, 1.38, 35.19], [3.73, 8.48, 33.26], [1.55, 9.57, 32.31], [0.46, 1.93, 29.51], [-3.91, 9.57, 30.52], [2.64, 6.29, 39.09], [-3.92, 9.57, 38.16], [-5.55, 9.03, 36.16], [-4.46, 11.21, 35.19], [-3.91, 9.57, 33.26], [2.64, 6.29, 32.31], [-1.73, 8.48, 29.51], [0.46, 7.39, 30.52], [-0.64, 5.2, 39.09], [1.54, 4.11, 38.16], [-0.09, 3.57, 36.16], [1.0, 5.75, 35.19], [1.55, 4.11, 33.26], [-0.64, 5.2, 32.31], [-0.64, 5.2, 29.51], [3.73, 8.48, 30.52], [-3.91, 4.11, 39.09], [-1.73, 3.02, 38.16], [-3.37, 2.47, 36.16], [-2.27, 4.66, 35.19], [-1.73, 3.02, 33.26], [-3.91, 4.11, 32.31], [2.64, 6.29, 29.51], [-2.82, 6.29, 30.52], [-1.73, 8.48, 39.09], [0.45, 7.38, 38.16], [-1.18, 6.84, 36.16], [-0.09, 9.03, 35.19], [0.46, 7.39, 33.26], [-1.73, 8.48, 32.31], [1.55, 9.57, 29.51], [-1.73, 3.02, 30.52]], "relaxed_positions_A": [[-2.18, 4.37, 6.99], [-4.37, 6.55, 8.03], [-4.37, 4.37, 9.52], [-2.19, 6.55, 9.52], [-2.19, 4.37, 11.01], [-4.37, 6.55, 12.0], [-2.18, 4.37, 14.21], [-4.37, 6.55, 15.2], [-4.37, 4.37, 16.7], [-2.18, 6.55, 16.7], [-2.18, 4.37, 18.2], [-4.37, 6.55, 19.19], [-2.18, 4.37, 21.39], [-4.37, 6.55, 22.4], [-4.37, 4.36, 23.89], [-2.17, 6.55, 23.89], [-2.19, 4.37, 25.39], [-4.35, 6.53, 26.31], [-2.18, 8.74, 6.99], [-4.37, 10.92, 8.03], [-4.37, 8.73, 9.52], [-2.19, 10.92, 9.52], [-2.19, 8.74, 11.01], [-4.37, 10.92, 12.0], [-2.18, 8.74, 14.21], [-4.37, 10.92, 15.2], [-4.37, 8.74, 16.7], [-2.18, 10.92, 16.7], [-2.18, 8.74, 18.2], [-4.37, 10.92, 19.19], [-2.18, 8.74, 21.39], [-4.37, 10.92, 22.39], [-4.37, 8.74, 23.88], [-2.18, 10.92, 23.89], [-2.18, 8.74, 25.39], [-4.37, 10.91, 26.32], [-6.55, 4.37, 6.99], [0.0, 2.18, 8.03], [-4.37, 13.1, 9.52], [-6.56, 6.55, 9.52], [-6.56, 4.37, 11.01], [0.0, 2.18, 12.0], [-6.55, 4.37, 14.21], [0.0, 2.18, 15.2], [0.0, 0.0, 16.7], [-6.55, 6.55, 16.7], [-6.55, 4.37, 18.2], [0.0, 2.18, 19.19], [-6.55, 4.37, 21.39], [-0.0, 2.19, 22.4], [-4.37, 13.1, 23.89], [-6.55, 6.55, 23.89], [-6.55, 4.36, 25.38], [-0.01, 2.2, 26.28], [2.19, 4.37, 6.99], [0.0, 6.55, 8.03], [-0.0, 4.37, 9.52], [2.18, 6.55, 9.52], [2.18, 4.37, 11.01], [0.0, 6.55, 12.0], [2.18, 4.37, 14.21], [0.0, 6.55, 15.2], [0.0, 4.37, 16.7], [2.18, 6.55, 16.7], [2.18, 4.37, 18.2], [0.0, 6.55, 19.19], [2.18, 4.37, 21.39], [0.0, 6.56, 22.39], [0.0, 4.38, 23.89], [2.18, 6.56, 23.88], [-6.55, 8.74, 25.37], [0.02, 6.59, 26.36], [2.19, 8.74, 6.99], [-4.37, 2.18, 8.03], [-0.0, 8.73, 9.52], [-2.19, 2.18, 9.52], [2.18, 8.74, 11.01], [0.0, 10.92, 12.0], [2.18, 8.74, 14.21], [0.0, 10.92, 15.2], [0.0, 8.74, 16.7], [-2.18, 2.18, 16.7], [2.18, 8.74, 18.2], [0.0, 10.92, 19.19], [2.18, 8.74, 21.39], [-4.37, 2.18, 22.38], [0.0, 8.74, 23.89], [-2.2, 2.19, 23.89], [2.18, 8.74, 25.38], [-4.4, 2.18, 26.4], [-2.82, 11.75, 39.06], [-0.64, 10.66, 38.13], [-2.27, 10.12, 36.13], [-5.55, 3.56, 35.16], [-0.63, 10.66, 33.22], [-2.82, 11.76, 32.28], [-2.82, 11.76, 29.47], [1.55, 4.11, 30.5], [-5.0, 7.39, 39.06], [-2.82, 6.29, 38.13], [-4.46, 5.75, 36.13], [-3.37, 7.93, 35.16], [-2.82, 6.3, 33.22], [-5.0, 7.39, 32.29], [-3.91, 4.12, 29.47], [-0.63, 10.66, 30.46], [0.46, 1.92, 39.06], [-6.1, 5.2, 38.13], [-7.73, 4.66, 36.13], [-6.64, 6.84, 35.16], [-6.09, 5.2, 33.23], [0.46, 1.92, 32.3], [-5.01, 7.39, 29.5], [-6.09, 5.2, 30.49], [1.55, 9.57, 39.06], [3.73, 8.48, 38.13], [2.1, 7.93, 36.13], [-1.18, 1.38, 35.16], [3.73, 8.48, 33.23], [1.55, 9.57, 32.27], [0.46, 1.92, 29.52], [-3.91, 9.58, 30.48], [2.64, 6.29, 39.06], [-3.92, 9.57, 38.13], [-5.55, 9.03, 36.13], [-4.46, 11.21, 35.16], [-3.91, 9.57, 33.22], [2.64, 6.29, 32.28], [-1.73, 8.48, 29.44], [0.45, 7.39, 30.47], [-0.64, 5.2, 39.06], [1.55, 4.11, 38.13], [-0.09, 3.56, 36.13], [1.0, 5.75, 35.16], [1.55, 4.11, 33.23], [-0.63, 5.2, 32.28], [-0.64, 5.19, 29.48], [3.74, 8.47, 30.49], [-3.91, 4.11, 39.06], [-1.73, 3.01, 38.13], [-3.37, 2.47, 36.13], [-2.27, 4.66, 35.16], [-1.73, 3.02, 33.23], [-3.91, 4.11, 32.27], [2.64, 6.29, 29.48], [-2.82, 6.3, 30.48], [-1.73, 8.48, 39.06], [0.45, 7.38, 38.13], [-1.18, 6.84, 36.13], [-0.09, 9.02, 35.16], [0.46, 7.39, 33.22], [-1.73, 8.48, 32.26], [1.56, 9.57, 29.45], [-1.73, 3.01, 30.49]], "largest_force_eV_per_A": 0.041}, "notes_on_the_results": {"warnings": ["The joined cell has rearranged, moving an atom of Nb in NbAs by 2.1 Å, and another search could end elsewhere.", "Alone, the slab of NbAs has rearranged, moving an atom of Nb by 2.1 Å, much as in the joined cell. Its bare levels are that slab's, and the work is measured against it.", "The new slab is one more start, and not a search of the face's reconstructions, and the second joined cell is one more placing. A lower joined cell would have a higher work, and could have another line-up and dipole. The comparison with measurements had each search's own bare slabs and joined cell, so it doesn't test a work that is found this way."]}, "run_times": ["structure search with the learned potential PET-MAD and D3 (154 atoms): 229 s on 16 vCPUs (AMD EPYC).", "r²SCAN+rVV10 potentials and edges of a bulk crystal in our DFT code (6 atoms): 5 s on 16 vCPUs (AMD EPYC).", "HSE06 band edges of a bulk crystal in our DFT code (6 atoms): 6 s on 16 vCPUs (AMD EPYC).", "r²SCAN+rVV10 relaxation of a slab in our DFT code, 3 runs (64 to 154 atoms): 53 to 464 s each on 16 vCPUs (AMD EPYC).", "r²SCAN+rVV10 single point of a slab in our DFT code, 3 runs (64 to 154 atoms): 72 to 633 s each on 16 vCPUs (AMD EPYC).", "r²SCAN+rVV10 single point of a slab in our DFT code, 2 runs (154 atoms): 142 to 244 s each on 32 vCPUs (AMD EPYC, Intel Xeon).", "r²SCAN+rVV10 single point of a slab in our DFT code (90 atoms): 58 s on 16 vCPUs (AMD EPYC).", "r²SCAN+rVV10 single point of a slab in our DFT code, 2 runs (64 atoms): 84 to 143 s each on 8 vCPUs (AMD EPYC, Intel Xeon).", "potentials and band edges of a bulk crystal in our DFT code, in r²SCAN+rVV10 (6 atoms): 4 s on 16 vCPUs (AMD EPYC).", "r²SCAN+rVV10 relaxation of a slab in our DFT code (64 atoms): 158 s on 8 vCPUs (AMD EPYC).", "search of a film's placings with the learned potential PET-MAD and D3 (154 atoms): 55 s on 16 vCPUs (Intel Xeon).", "r²SCAN+rVV10 relaxation of a slab in our DFT code (154 atoms): 246 s on 16 vCPUs (Intel Xeon).", "HSE06 band edges of BaHCl, at listed points and over the zone, in our DFT code (6 atoms): 9 s on 16 vCPUs (Intel Xeon)."]}